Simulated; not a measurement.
{"material": "amorphous Ge₃₅Sb₇Te₅₈", "family": "chalcogenide glasses", "design": {"Ge": 35, "As": 0, "Sb": 7, "Si": 0, "Ga": 0, "chalcogens": {"Te": 100}}, "nominal_atomic_percent": {"Ge": 35, "Sb": 7, "Te": 58.0}, "method": "One small cell of this glass, which a learned potential quenched from the melt. r²SCAN-D3 in the DFT code relaxed the atoms without spin, in a cell whose volume the potential had set, and HSE06 was run on the result. A gap lies between a cell's highest filled and lowest empty levels at Γ. The gap without tail states leaves about four orbitals per hundred atoms out of each band. The formation energy is from the elements' crystals, with no correction. The quench is many orders of magnitude faster than any real melt's, and the glass has no hydrogen or pores, so a deposited film may be denser or lighter. This composition may crystallise or unmix when it is really melted. In tests r²SCAN-D3 lowered the potential's resting cells by 20 to 75 meV/atom, so the potential's structures are approximate.", "check_against_measurements": "None of these values has been checked against measurements.", "atoms_in_the_cell": {"Ge": 28, "Sb": 6, "Te": 47}, "shows_crystalline_order": false, "formation_energy_ev_per_atom": 0.026, "r2scan_gap_ev": 0.284, "r2scan_gap_without_tail_states_ev": 0.992, "hse06_gap_ev": 0.431, "hse06_gap_without_tail_states_ev": 1.287, "relaxation": {"converged": true, "steps": 22, "energy_change_ev": -2.512, "largest_force_left_ev_per_angstrom": 0.029}, "structure_from_the_learned_potential": {"cubic_cell_side_angstrom": 13.733, "positions_angstrom": {"Ge": [[0.888, 8.238, 2.78], [1.817, 12.472, 8.047], [12.671, 11.882, 12.906], [0.029, 1.233, 5.557], [10.992, 4.07, 8.618], [6.323, 7.157, 10.927], [1.968, 12.039, 10.518], [4.167, 12.812, 11.428], [8.494, 7.995, 5.153], [9.751, 11.361, 5.378], [12.032, 3.749, 3.627], [1.736, 2.622, 2.22], [7.582, 2.795, 7.136], [5.193, 1.957, 4.153], [3.904, 1.421, 7.923], [5.764, 8.65, 2.698], [13.071, 6.022, 11.438], [1.874, 3.566, 10.724], [7.264, 0.356, 8.946], [9.937, 2.417, 4.454], [9.774, 12.433, 1.991], [2.11, 10.526, 0.454], [8.376, 9.017, 0.191], [8.598, 2.384, 1.637], [2.403, 7.459, 10.454], [13.392, 6.236, 1.547], [3.585, 9.168, 5.366], [8.005, 3.286, 11.724]], "Sb": [[4.35, 4.989, 1.034], [8.793, 12.915, 12.37], [7.078, 12.735, 2.278], [5.733, 6.827, 8.268], [11.86, 12.921, 9.011], [6.401, 10.717, 7.547]], "Te": [[7.57, 7.009, 1.599], [11.0, 1.945, 7.005], [3.222, 8.3, 1.432], [4.118, 12.813, 6.68], [0.226, 10.746, 2.265], [8.156, 8.357, 7.873], [1.19, 7.964, 5.366], [0.245, 3.925, 5.414], [3.546, 12.739, 0.34], [13.047, 7.744, 9.445], [9.57, 4.181, 13.651], [10.907, 0.331, 0.258], [8.689, 8.136, 11.489], [13.06, 3.092, 1.254], [6.413, 11.703, 10.374], [0.965, 9.892, 11.834], [8.735, 4.619, 5.465], [7.471, 0.773, 5.025], [3.91, 9.106, 8.125], [1.223, 1.386, 8.076], [6.377, 10.706, 0.316], [3.437, 2.418, 0.266], [11.373, 6.223, 3.301], [2.48, 4.845, 3.369], [2.728, 5.245, 8.797], [10.498, 10.003, 1.334], [5.189, 7.046, 4.848], [5.724, 4.845, 11.993], [6.864, 1.101, 13.58], [4.924, 3.447, 6.529], [7.362, 10.598, 4.383], [13.405, 11.274, 7.202], [6.476, 3.961, 2.788], [11.167, 13.116, 4.093], [12.535, 3.559, 10.734], [0.287, 0.063, 11.483], [4.501, 8.747, 11.81], [11.789, 7.2, 13.348], [4.638, 1.552, 10.489], [8.495, 4.696, 9.33], [9.207, 12.241, 7.76], [12.005, 6.181, 7.418], [10.986, 11.0, 10.94], [1.756, 5.72, 12.551], [1.965, 0.521, 3.726], [9.451, 1.129, 10.414], [10.99, 9.125, 5.478]]}}, "structure_relaxed_by_dft": {"cubic_cell_side_angstrom": 13.733, "positions_angstrom": {"Ge": [[0.92, 7.952, 2.899], [1.937, 12.466, 8.523], [12.624, 12.094, 13.068], [0.013, 0.638, 5.791], [10.932, 4.18, 8.712], [6.087, 7.246, 10.769], [2.212, 12.244, 11.01], [4.512, 12.936, 11.915], [8.549, 7.956, 4.8], [10.152, 11.202, 5.05], [11.866, 3.45, 3.637], [1.587, 2.277, 2.582], [7.716, 2.932, 7.306], [5.38, 1.959, 4.091], [3.871, 1.365, 7.729], [5.835, 8.797, 2.558], [12.932, 5.985, 11.566], [3.146, 4.118, 10.985], [6.953, 0.212, 8.731], [9.812, 2.597, 4.809], [9.747, 12.617, 1.707], [2.09, 10.545, 0.813], [8.257, 9.147, 13.714], [8.492, 2.836, 1.459], [2.137, 7.821, 10.192], [13.519, 5.971, 1.605], [3.616, 9.221, 5.134], [7.744, 3.248, 11.572]], "Sb": [[3.938, 4.839, 1.375], [8.623, 12.865, 12.154], [7.047, 12.913, 2.076], [5.695, 6.753, 8.093], [11.984, 12.807, 9.114], [6.86, 10.604, 7.412]], "Te": [[7.668, 7.176, 1.566], [10.74, 1.94, 7.304], [3.266, 8.192, 1.417], [4.027, 12.589, 6.876], [0.174, 10.46, 2.566], [8.379, 8.256, 7.675], [1.343, 7.849, 5.483], [13.57, 3.351, 5.581], [3.278, 12.868, 0.77], [12.22, 7.671, 9.714], [9.283, 4.491, 13.284], [10.664, 0.532, 13.617], [8.493, 8.209, 11.271], [12.909, 2.356, 1.54], [6.511, 11.597, 10.091], [1.017, 10.137, 12.098], [8.599, 4.801, 5.525], [7.806, 0.842, 4.708], [4.235, 9.23, 7.826], [1.245, 1.331, 8.231], [6.232, 10.828, 0.232], [3.049, 2.302, 0.411], [11.447, 5.971, 3.334], [2.238, 4.531, 3.706], [3.015, 5.587, 8.7], [10.478, 10.185, 0.981], [5.363, 7.202, 4.659], [5.507, 5.031, 12.125], [6.831, 1.204, 13.704], [5.019, 3.364, 6.445], [7.671, 10.598, 4.204], [13.681, 11.082, 7.59], [6.344, 4.139, 2.755], [11.284, 13.193, 3.749], [12.285, 3.545, 10.854], [0.234, 0.197, 11.467], [4.288, 8.87, 11.596], [11.993, 7.357, 13.532], [4.941, 1.552, 10.132], [8.363, 4.762, 9.344], [9.589, 12.158, 7.415], [12.291, 6.043, 7.516], [10.958, 11.074, 11.12], [1.714, 6.105, 12.354], [2.066, 0.238, 4.092], [9.128, 1.043, 10.185], [11.302, 8.918, 4.924]]}}, "run_times": ["a learned potential's quench at 0.5 K/ps in LAMMPS, 4 melts to a run, 4 runs (400 atoms): 4,372 to 4,573 s each on 4 vCPUs (Intel Xeon).", "a learned potential's quench of 6 small cells in LAMMPS (81 atoms): 304 s on 4 vCPUs (AMD EPYC).", "r²SCAN-D3 relaxation, 6 runs (78 to 83 atoms): 127 to 529 s each on 16 vCPUs (AMD EPYC, Intel Xeon).", "r²SCAN-D3 single point, 6 runs (78 to 83 atoms): 9 to 21 s each on 16 vCPUs (AMD EPYC, Intel Xeon).", "HSE06 single point, 6 runs (78 to 83 atoms): 27 to 77 s each on 16 vCPUs (AMD EPYC, Intel Xeon)."]}